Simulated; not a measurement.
{"property": "energy of slip along a plane", "host": "AuAl2", "host_structure": "fluorite-type", "slip": "slip by 1/2[1 -1 0] on (1 1 0)", "series": ["The slip by 1/2[1 -1 0] on (1 1 0) in fluorite-type crystals", "Slip in fluorite-type AuAl2"], "definition": "It's the generalised stacking-fault energy: the excess over the perfect crystal, for each unit of area, as the crystal above a plane slips on that below. Its highest value is the unstable fault energy, and isn't a dislocation's Peierls barrier. On the straight path the atoms and the cell relax only along the normal. Its second half mirrors its first. On the free path they also relax sideways, at right angles to the vector. No atom relaxes along the vector, and the plane keeps its smallest cell, so a lower route may exist. Where the plane has unlike gaps between its layers of atoms, the curve is for one of them, which the structure shows.", "method": "r²SCAN, with plane waves and PAW, in a leaning periodic cell of 30 atoms with no vacuum, and one slip plane in its 21 Å. The learned potential PET-MAD mapped 165 shifts, up to 1.5 Å to either side of the straight path. Its lowest route gave the free path's starts. The plane waves faded out smoothly about a cutoff of 420 eV, with Gaussian smearing of 0.2 eV, and energies are taken to zero width. It was relaxed on 8×6×2 (generalised) k-points, and its energy is on 13×9×2 (generalised). The DFT code's search for lower electronic states ran on each final structure, and included magnetic ones. PBEsol, RPBE and LDA repeated the highest points as single points on r²SCAN's structures, at 330, 330 and 330 eV. The structures were scaled by 0.999 for PBEsol, 1.014 for RPBE and 0.991 for LDA, which brings the pure host to that functional's own volume. There is no spin–orbit coupling, and no vibration or temperature. Neighbours are listed out to 3.18 Å, or to 1.22 times the nearest one's distance if that is more.", "known_errors": "The energy of slip hasn't been checked against measurements. Cells half as long again moved six curves' tops by 0.3% on average. A search on a wider grid, with about four times the points, found no lower unbroken path for any of 20 curves drawn at random.", "geometry_r2SCAN": {"vector_in_the_printed_cells_ang": [4.251, 0.0, 0.0], "its_length_ang": 4.251, "gap_between_the_atomic_planes_ang": 2.126}, "straight_path": {"highest_energy_mJ_per_m2": {"r2SCAN": 1424, "PBEsol": 1358, "RPBE": 1117, "LDA": 1441}, "its_share_of_the_vector": 0.5, "steepest_slope_r2SCAN_GPa": 10.91, "curve_r2SCAN": {"share_of_the_vector": [0.062, 0.125, 0.188, 0.25, 0.312, 0.375, 0.438, 0.5], "energy_mJ_per_m2": [58.6, 222, 461, 743, 1025, 1256, 1385, 1424], "restoring_stress_GPa": [4.36, 7.87, 10.13, 10.89, 9.89, 6.71, 2.96, 0.0], "expansion_along_the_normal_ang": [0.0, 0.02, 0.04, 0.09, 0.33], "shortest_distance_across_the_plane_ang": ["Al–Au 2.62", "Al–Au 2.67", "Al–Al 2.65", "Al–Al 2.61", "Al–Al 2.59", "Al–Al 2.59", "Al–Al 2.59", "Al–Al 2.60"]}, "at_the_highest_point_r2SCAN": {"on_the_coarser_mesh_mJ_per_m2": 1418, "nearest_inequivalent_atoms": [{"element": "Al", "height_ang": -3.34, "neighbours_ang": "1 Au at 2.575, 1 Au at 2.597, 2 Au at 2.604, 2 Al at 2.967, 4 Al at 3.005"}, {"element": "Au", "height_ang": -3.32, "neighbours_ang": "2 Al at 2.538, 4 Al at 2.604, 2 Al at 2.620"}, {"element": "Al", "height_ang": -1.27, "neighbours_ang": "1 Au at 2.538, 1 Al at 2.595, 2 Au at 2.604, 2 Al at 2.967, 2 Al at 3.006"}, {"element": "Au", "height_ang": -1.23, "neighbours_ang": "2 Al at 2.597, 4 Al at 2.604"}, {"element": "Au", "height_ang": 1.27, "neighbours_ang": "2 Al at 2.597, 4 Al at 2.604"}, {"element": "Au", "height_ang": 3.37, "neighbours_ang": "2 Al at 2.538, 4 Al at 2.604, 2 Al at 2.620"}], "cell_ang": [[4.251, 0.0, 0.0], [0.0, 6.012, 0.0], [-2.126, 0.0, 21.589]], "atoms_ang": ["Au 2.126 3.006 0.950", "Al 0.000 4.509 0.951", "Al 0.000 1.503 0.951", "Au 0.000 0.000 3.070", "Al 2.126 1.503 3.086", "Al 2.126 4.509 3.086", "Au 2.126 3.006 5.220", "Al 0.000 4.509 5.190", "Al 0.000 1.503 5.190", "Au 0.000 0.000 7.336", "Al 2.126 1.503 7.311", "Al 2.126 4.509 7.311", "Au 2.126 3.006 9.429", "Al 0.000 4.509 9.381", "Al 0.000 1.503 9.381", "Au 2.126 0.000 11.928", "Al 0.000 1.503 11.976", "Al 0.000 4.509 11.976", "Au 0.000 3.006 14.022", "Al 2.126 4.509 14.046", "Al 2.126 1.503 14.046", "Au 2.126 0.000 16.137", "Al 0.000 1.503 16.167", "Al 0.000 4.509 16.167", "Au 0.000 3.006 18.287", "Al 2.126 4.509 18.272", "Al 2.126 1.503 18.272", "Au 2.126 0.000 20.408", "Al 0.000 1.503 20.407", "Al 0.000 4.509 20.407"]}}, "free_path": "It leapt 1.4 Å sideways between two points, past a ridge that wasn't calculated, so it gives no barrier.", "perfect_crystal_r2SCAN": {"space_group": "Fm-3m (225)", "unstrained_cell_to_which_the_indices_refer": {"a_ang": 6.012, "b_ang": 6.012, "c_ang": 6.012, "alpha": 90.0, "beta": 90.0, "gamma": 90.0}, "bulk_modulus_at_fixed_shape_and_sites_GPa": 118, "atoms": [{"element": "Au", "neighbours_ang": "8 Al at 2.603", "bader_charge_e": -3.81}, {"element": "Al", "neighbours_ang": "4 Au at 2.603, 6 Al at 3.006", "bader_charge_e": 1.91}]}, "run_times": ["r²SCAN relaxation of the perfect crystal, in the DFT code (3 atoms): 17 s on 8 vCPUs (AMD EPYC).", "a search of paths of slip on the learned potential PET-MAD (18 atoms): 35 s on 16 vCPUs (AMD EPYC).", "r²SCAN single points of the perfect crystal, in the DFT code (30 atoms): 102 s on 8 vCPUs (AMD EPYC).", "r²SCAN relaxations and single points along a slip, in the DFT code, 24 runs (30 atoms): 90 to 359 s each on 16 vCPUs (AMD EPYC).", "PBEsol search for the perfect crystal's volume, in the DFT code (3 atoms): 4 s on 8 vCPUs (AMD EPYC).", "PBEsol single points on r²SCAN's structures, in the DFT code (30 atoms): 110 s on 16 vCPUs (AMD EPYC).", "RPBE search for the perfect crystal's volume, in the DFT code (3 atoms): 8 s on 8 vCPUs (AMD EPYC).", "RPBE single points on r²SCAN's structures, in the DFT code (30 atoms): 95 s on 16 vCPUs (AMD EPYC).", "LDA search for the perfect crystal's volume, in the DFT code (3 atoms): 8 s on 8 vCPUs (AMD EPYC).", "LDA single points on r²SCAN's structures, in the DFT code (30 atoms): 98 s on 16 vCPUs (AMD EPYC)."]}